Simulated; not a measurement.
{"property": "nucleation of a metal on a surface: a small cluster, flat against heaped", "metal": "Re", "atoms": 5, "substrate": "monolayer WSe₂", "series": ["Re clusters on monolayer WSe₂, by the number of atoms", "Clusters of 5 atoms on monolayer WSe₂, by the metal", "Clusters of 5 Re atoms, by the substrate"], "slab": "It's one free-standing layer. Its cell has 48 atoms.", "method": "Plane-wave PAW DFT, with a dipole correction, a 2×2 k-mesh and 0.03 eV of Gaussian smearing, from which the energies are extrapolated to none. r²SCAN+rVV10 (cutoff 450 eV) chose the structures. PBEsol (420 eV) and rev-vdW-DF2 (420 eV) relaxed those again wherever they give a value, with no wider search. Each of these has its own lattice constant. In the DFT code each final energy had a search for lower electronic states with collinear spins, which doesn't try every magnetic order. There is no spin–orbit, zero-point or thermal term, and no vibrations were calculated. The free atom is in each method's lowest state, which needn't be the real atom's.", "search": "The learned potentials PET-MAD-S v1.6.0 and PET-OMat-S v1.0.0 (with D3) and a third one relaxed 510 random, grown and altered starts, and any that split or came within 4.3 Å of its periodic image was dropped. r²SCAN+rVV10 at 450 eV on a 1×1 k-mesh shifted off Γ began to relax 26 of their low structures, and went on with 7, of which 2 had the full settings. A potential also chose some of the relaxations' steps, but every structure here ends on DFT's own forces (at most 0.06 eV/Å, or 0.08 in the other relaxed methods).", "definitions": "A cluster is heaped if an atom sits on top of others, or stands over 1.2 Å above one and clearly further from the slab, so an upright one counts. Any other is called flat, and can be tilted, puckered or even three-dimensional. Either may be a saddle. One under which a bond of the slab has parted counts apart, as reacted. Reactions, alloying and defects weren't searched for. But for their difference, the energies are of the lower of flat and heaped, and a positive binding is a gain.", "known_errors": "This method missed our own marks against measurements. In r²SCAN+rVV10, dimers' binding on metals had a median error of 47% (0.09 eV; always guessing the measured median gives 34%), too strong in 6 of 14, with the right sign in 10 of 11 changes over 0.1 eV. Lone atoms' binding, nearly all on metals, had a median error of 26% (0.53 eV; always guessing the measured median gives 15%), too strong in 21 of 26, with the right sign in 48 of 62 changes over 0.1 eV. Whether the flat cluster of six is the lower gave the observed wetting in 50 of 59 pairs, and wrongly said 'wets' in 9 and 'does not wet' in 0, while guessing that metals alone are wetted gets 50. No nitride, silica or passivated face was among these. A search of twice the effort from another seed, on 25 random pairs of this sort, ended over 0.1 eV lower for 8 of 129 structures and as much higher for 1 (by at most 1.2 eV, or 11% of that one's binding against free atoms). It found 6 forms that the first hadn't, and missed 3. With a denser mesh (and a metal one layer thicker) or a wider sheet, the binding per atom of 12 clusters of four against free atoms moved by at most 0.09 eV (2%). Heaped less flat moved by at most 0.11 eV (10% of its mean size), but for one case whose new search missed the lowest heap, by 2.0 eV.", "doubts": ["Some of these results are doubtful; see the notes after them."], "energies_eV": {"heaped less flat, for the whole cluster (positive if flat is lower)": {"r²SCAN+rVV10": -2.02, "PBEsol": -2.16, "rev-vdW-DF2": -1.98}, "binding per atom, against lone adatoms": {"r²SCAN+rVV10": 3.34, "PBEsol": 3.55, "rev-vdW-DF2": 3.57}, "binding of the last atom, against a lone adatom": {"r²SCAN+rVV10": 4.98, "PBEsol": 5.07, "rev-vdW-DF2": 5.18}, "energy per atom over the bulk metal": {"r²SCAN+rVV10": 3.82, "PBEsol": 3.72, "rev-vdW-DF2": 3.57}, "binding per atom, against free atoms": {"r²SCAN+rVV10": 4.14, "PBEsol": 5.06, "rev-vdW-DF2": 4.51}, "binding against two clusters, of 3 and 2 atoms": {"r²SCAN+rVV10": 5.59, "PBEsol": 5.89, "rev-vdW-DF2": 5.54}}, "agreement_on_the_sign": {"heaped less flat, for the whole cluster (positive if flat is lower)": "all 3 methods agree", "binding per atom, against lone adatoms": "all 3 methods agree"}, "structures_in_r²SCAN+rVV10": {"surface_cell_ang": [[13.2, 0.0], [6.6, 11.43]], "flat": {"shape": "planar", "raised_atoms": 0, "distances_between_neighbours_ang": [2.21, 2.21, 2.39, 2.39, 2.42, 2.43, 2.91], "each_atom's_nearest_in_the_slab_ang": ["Se 2.41", "Se 2.46", "Se 2.46", "Se 2.60", "Se 2.60"], "heights_over_the_clean_slab's_highest_atom_but_H_ang": [2.26, 2.39, 2.39, 2.46, 2.46], "largest_move_of_a_slab_atom_but_H_ang": 0.13, "bader_charge_e": 0.63, "atoms'_Hirshfeld_moments_muB": [-0.1, 0.0, 0.0, 0.6, 0.6], "moment_of_the_cell_muB": 1.0, "highest_filled_and_lowest_empty_level_on_the_mesh_from_the_vacuum_eV": [-4.69, -4.15], "binding_within_the_cluster_lifted_off_and_frozen_eV": 15.05, "binding_of_that_frozen_cluster_to_the_slab_eV": 3.63, "distance_to_its_periodic_image_ang": 8.4, "atoms_from_its_middle_ang": ["Re 0.00 0.74 -0.13", "Re 1.46 -1.19 0.00", "Re -1.45 -1.19 0.00", "Re 2.38 0.82 0.07", "Re -2.38 0.82 0.07"], "nearest_slab_atoms_ang": ["Se 0.00 1.09 -2.52", "Se -1.68 -1.81 -2.37", "Se 1.68 -1.81 -2.37", "Se -3.29 1.07 -2.35", "Se 3.29 1.07 -2.35"]}, "heaped": {"shape": "three-dimensional", "raised_atoms": 2, "distances_between_neighbours_ang": [2.27, 2.28, 2.28, 2.3, 2.45, 2.58, 2.61, 2.74, 3.22, 3.24], "each_atom's_nearest_in_the_slab_ang": ["Se 4.13", "Se 2.62", "Se 3.28", "Se 2.76", "Se 2.41, Se 2.44, Se 2.45"], "heights_over_the_clean_slab's_highest_atom_but_H_ang": [3.79, 2.37, 3.33, 2.83, 1.39], "largest_move_of_a_slab_atom_but_H_ang": 0.2, "bader_charge_e": 0.61, "atoms'_Hirshfeld_moments_muB": [0.1, 0.6, 0.0, 0.0, 0.0], "moment_of_the_cell_muB": 1.0, "highest_filled_and_lowest_empty_level_on_the_mesh_from_the_vacuum_eV": [-3.88, -3.46], "binding_within_the_cluster_lifted_off_and_frozen_eV": 16.65, "binding_of_that_frozen_cluster_to_the_slab_eV": 4.05, "distance_to_its_periodic_image_ang": 10.0, "atoms_from_its_middle_ang": ["Re 1.14 0.48 1.05", "Re -1.48 -0.77 -0.37", "Re -0.95 1.23 0.58", "Re 0.61 -1.54 0.09", "Re 0.69 0.60 -1.35"], "nearest_slab_atoms_ang": ["Se 0.74 -1.42 -2.67", "Se -1.05 1.71 -2.66", "Se 2.45 1.66 -2.67", "Se -2.56 -1.22 -2.72", "W 0.74 0.69 -4.35"]}}, "lone_adatom": {"binding_against_the_free_atom_eV": {"r²SCAN+rVV10": 0.8, "PBEsol": 1.51, "rev-vdW-DF2": 0.94}, "in_r²SCAN+rVV10": {"each_atom's_nearest_in_the_slab_ang": ["Se 2.34, Se 2.35, Se 2.40, W 2.68"], "heights_over_the_clean_slab's_highest_atom_but_H_ang": [1.1], "largest_move_of_a_slab_atom_but_H_ang": 0.41, "bader_charge_e": 0.35, "atoms'_Hirshfeld_moments_muB": [2.1], "moment_of_the_cell_muB": 3.0, "highest_filled_and_lowest_empty_level_on_the_mesh_from_the_vacuum_eV": [-4.64, -3.86]}}, "free_atom's_unpaired_electrons": {"r²SCAN+rVV10": 5.0, "PBEsol": 5.0, "rev-vdW-DF2": 5.0, "HSE06+D3(BJ)": 5.0}, "bulk_metal_cohesive_energy_eV": {"r²SCAN+rVV10": 7.96, "PBEsol": 8.79, "rev-vdW-DF2": 8.08}, "clean_slab_in_r²SCAN+rVV10": {"band_edges_from_the_vacuum_on_a_3x3_mesh_through_Gamma_eV": [-5.35, -3.64]}, "other_runs": "Those of the lone adatom, the clean slab and the other references are in this pair's record of two atoms, and each smaller cluster's in its own.", "notes_on_the_results": {"doubts": ["With 1, 2 and 3 Re a reacted structure lies lower in r²SCAN+rVV10, so the intact ones that the energies use are only metastable."]}, "run_times": ["relaxations with a learned potential, and not DFT, 5 runs (53 atoms): 1 to 9 s each on one shared H100.", "search for a cluster's structures on the learned potential PET-MAD-S v1.6.0 (53 atoms): 409 s on 8 vCPUs (AMD EPYC).", "search for a cluster's structures on the learned potential PET-OMat-S v1.0.0 (53 atoms): 426 s on 8 vCPUs (AMD EPYC).", "r²SCAN+rVV10 points of a first look at a cluster, in the DFT code, 11 runs (53 atoms): 284 to 1,109 s each on 8 vCPUs (AMD EPYC, AMD EPYC 9755, Intel Xeon).", "r²SCAN+rVV10 points of a first look at a cluster (first steps chosen on PET-MAD-S v1.6.0, corrected to them), in the DFT code, 9 runs (53 atoms): 354 to 932 s each on 8 vCPUs (AMD EPYC, AMD EPYC 9755, Intel Xeon).", "r²SCAN+rVV10 points of a first look at a cluster (first steps chosen on PET-OMat-S v1.0.0, corrected to them), in the DFT code, 6 runs (53 atoms): 281 to 1,035 s each on 8 vCPUs (AMD EPYC, AMD EPYC 9755, Intel Xeon).", "r²SCAN+rVV10 points that relax a cluster (first steps chosen on PET-MAD-S v1.6.0, corrected to them), in the DFT code, 3 runs (53 atoms): 273 to 558 s each on 8 vCPUs (Intel Xeon).", "r²SCAN+rVV10 points that relax a cluster, in the DFT code, 3 runs (53 atoms): 175 to 236 s each on 8 vCPUs (AMD EPYC, Intel Xeon).", "r²SCAN+rVV10 points that relax a cluster (first steps chosen on PET-OMat-S v1.0.0, corrected to them), in the DFT code (53 atoms): 401 s on 8 vCPUs (Intel Xeon).", "r²SCAN+rVV10 points that relax a cluster, with the search for lower states (first steps chosen on PET-MAD-S v1.6.0, corrected to them), in the DFT code, 2 runs (53 atoms): 1,017 to 1,045 s each on 16 vCPUs (AMD EPYC, Intel Xeon).", "PBEsol points that relax a cluster, with the search for lower states (first steps chosen on PET-MAD-S v1.6.0, corrected to them), in the DFT code, 2 runs (53 atoms): 297 to 1,124 s each on 16 vCPUs (AMD EPYC, Intel Xeon).", "rev-vdW-DF2 points that relax a cluster, with the search for lower states (first steps chosen on PET-MAD-S v1.6.0, corrected to them), in the DFT code, 2 runs (53 atoms): 381 to 466 s each on 16 vCPUs (Intel Xeon).", "r²SCAN+rVV10 single points of a cluster lifted off its slab, with the search for lower states, in the DFT code, 2 runs (5 atoms): 336 to 373 s each on 8 vCPUs (Intel Xeon)."]}